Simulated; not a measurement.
{"material": "Pmc2₁ ScAlN₂(010) [wurtzite (10-10)] on Fm-3m GeTe(110)", "family": "junctions of semiconductors and insulators", "design": {"substrate": "GeTe Fm-3m", "film": "ScAlN2", "fit": 1}, "method": "One abrupt interface between two stoichiometric slabs in vacuum, at 0 K, with the film strained to the substrate. Indices are on the axes of each space group's standard setting. Each crystal was relaxed beforehand in r²SCAN+rVV10 in VASP. The learned potential PET-MAD ranked its faces and endings, and with D3 chose the arrangement, and but for magnetic metals and some other magnets set the film's thinning and inner displacements and each slab's far face, which DFT holds as they are. r²SCAN+rVV10 in our DFT code (PAW, 480 eV, dipole correction) relaxed up to 6 Å on each side of the interface, and the same atoms of each slab alone, for up to three pairs of endings. The values are those of the pair with the highest work of separation less the cost of its two cuts, which is the potential's less what the bare slabs gain in DFT. Band edges are those of the unstrained bulk crystals in HSE06, plus any spin–orbit shift from r²SCAN in VASP, lined up by the atoms' potentials in each slab's middle, and followed to the interface along any field there.", "check_against_measurements": {"summary": "The valence offsets were compared with published measurements on 103 pairs, whatever face was measured, and the conduction offsets on 40, many of them derived from measured gaps. They were 0.91 and 0.93 eV off (root mean square). Half of the valence offsets were within 0.38 eV, but 19 missed by over 1 eV, and the worst by 3.9 eV. Sorted afterwards, those with a face that is said to be made neutral by a partly filled plane, or with a warning of a field, did no better than predicting no change, and those with a gap of over 6 eV were about 1.2 eV off. The work and the dipole are unchecked. About a fifth of the library was added after this comparison: most of its magnets, ordered alloys and semimetals, every crystal of over 24 atoms, and those with Pr, Nd or a noble gas.", "properties": {"valence offset": {"bar": "missed, with a mean error in a change of 0.92 eV, against a bar of 0.35 and 1.76 for predicting no change", "least_change_taken_as_resolved": "0.95 eV"}, "conduction offset": {"bar": "missed, with a mean error in a change of 0.70 eV, against a bar of 0.35 and 1.42 for predicting no change", "least_change_taken_as_resolved": "0.95 eV"}}}, "known_limit": "Our DFT code often warns that a k-mesh, which is shifted off Γ, lacks the crystal's symmetry. For 107 bulk crystals with that warning, the HSE06 gaps were within 0.1 eV of VASP's. Its effect on the slabs is untested.", "warnings": ["Spin–orbit coupling may close or invert GeTe's gap, which these edges don't allow for, so they may be out by a few tenths of an eV.", "Under this face, ScAlN₂'s ordered cell has planes with unlike shares of Sc and Al, where a random alloy's are alike. So its bare levels and the values belong to this ordering and ending, and needn't be the alloy's.", "ScAlN₂ is a small ordered cell, which stands for a crystal whose mixed atoms are usually disordered. Its gap and band edges may differ from a random one's by a few tenths of an eV.", "Nothing tests how far the two crystals would react in time, or whether this interface could be grown. Other faces, endings or oxygen contents can give very different values."], "caution": "Some of these results are doubtful; see the notes after them.", "substrate": {"formula": "GeTe", "space_group": "Fm-3m", "lattice_lengths_A": [5.945, 5.945, 5.945], "face": "(110)", "cells_in_the_ending": 1, "outer_planes_before_relaxing": "GeTe, GeTe at 2.1 Å", "on_the_relaxed_bare_face": "each element's outermost atom lies at a depth of 0.0 Å for Te and 0.3 Å for Ge", "hse06_gap_eV": 0.28, "r2scan_rvv10_gap_without_spin_orbit_coupling_eV": 0.12, "spin_orbit_coupling_included": true, "bare_ionisation_energy_eV": 4.58, "bare_electron_affinity_eV": 4.3}, "film": {"formula": "ScAlN2", "space_group": "Pmc2_1", "lattice_lengths_A": [3.322, 5.916, 4.934], "face": "(010)", "cells_in_the_ending": 1, "outer_planes_before_relaxing": "ScN, AlN at 1.0 Å, AlN at 2.8 Å", "on_the_relaxed_bare_face": "each element's outermost atom lies at a depth of 0.0 Å for Sc, 0.0 Å for N and 0.8 Å for Al", "note": "The lattice lengths are the unstrained crystal's, and the bare levels the strained film's.", "hse06_gap_eV": 4.21, "r2scan_rvv10_gap_without_spin_orbit_coupling_eV": 3.37, "spin_orbit_coupling_included": false, "bare_ionisation_energy_eV": 4.64, "bare_electron_affinity_eV": 0.43}, "fit": "3 cells of ScAlN₂(010) on 2 of GeTe(110), with [10-1] along [001], in 50.0 Å² and 140 atoms; the film is strained by +3.3% and −1.6% in the plane and −0.8% along its normal", "values": {"valence_offset_eV": -2.26, "conduction_offset_eV": 1.67, "work_of_separation_J_per_m2": 1.5, "shortest_distance_across_A": 1.94, "interface_dipole_eV": -2.2, "alignment": "straddling (type I), with the lower conduction edge in GeTe and the higher valence edge in GeTe"}, "standard_errors": {}, "definitions": {"valence_offset_eV": "The film's valence edge less the substrate's.", "conduction_offset_eV": "The film's conduction edge less the substrate's.", "work_of_separation_J_per_m2": "The energy to part the interface into two relaxed slabs, with the film still strained.", "shortest_distance_across_A": "The shortest distance between an atom of the substrate and one of the film.", "interface_dipole_eV": "How far joining raises the film's levels against the substrate's, from where a common vacuum level puts them."}, "search": ["the learned potential PET-MAD, with D3's dispersion, relaxed 32 placings, and has a work of separation of 1.50 J/m² for this one", "GeTe ends, before relaxing and in one cell of its face, in GeTe, GeTe at 2.1 Å", "ScAlN₂ ends, before relaxing and in one cell of its face, in ScN, AlN at 1.0 Å, AlN at 2.8 Å", "ScAlN₂'s indices are on its ordered cell's axes, and its (010) is the (10-10) face of its parent wurtzite"], "other_endings": [], "bonding": "shortest distance across 1.94 Å (N–Ge, the film's atom first); contacts within 1.17 times their covalent radii and 0.7 Å of both atoms' shortest: N–Ge 4.0 per nm² at 1.94–1.97 Å, Sc–Te 8.0 per nm² at 3.01–3.25 Å", "structure": {"cell_A": [[0.0, 5.945, 0.0], [-8.407, 0.0, 0.0], [0.0, 0.0, 60.48]], "symbols": "Ge Te Ge Te Ge Te Ge Te Ge Te Ge Te Ge Te Ge Te Ge Te Ge Te Ge Te Ge Te Ge Te Ge Te Ge Te Ge Te Ge Te Ge Te Ge Te Ge Te Ge Te Ge Te Sc N Al N N Al N Sc Sc N Al N N Al N Sc Sc N Al N N Al N Sc Sc N Al N N Al N Sc Sc N Al N N Al N Sc Sc N Al N N Al N Sc Sc N Al N N Al N Sc Sc N Al N N Al N Sc Sc N Al N N Al N Sc Sc N Al N N Al N Sc Sc N Al N N Al N Sc Sc N Al N N Al N Sc", "substrate_atoms": 44, "positions_from_the_learned_potential_A": [[-4.2, 0.17, 8.14], [-4.2, 2.89, 7.85], [-2.1, 3.04, 9.74], [-2.1, 5.88, 9.98], [-4.2, 0.19, 12.26], [-4.2, 2.92, 12.18], [-2.1, 2.97, 14.21], [-2.1, 0.0, 14.21], [-4.2, 0.0, 16.32], [-4.2, 2.97, 16.32], [-2.1, 2.97, 18.42], [-2.1, 0.0, 18.42], [-4.2, 0.0, 20.52], [-4.2, 2.97, 20.52], [-2.1, 2.97, 22.62], [-2.1, 0.0, 22.62], [-4.03, 5.79, 24.81], [-4.18, 3.02, 24.68], [-2.13, 2.66, 26.75], [-2.05, 5.86, 26.81], [-4.15, 4.97, 29.6], [-4.25, 2.45, 28.85], [-8.4, 0.17, 8.14], [-8.4, 2.89, 7.85], [-6.3, 3.04, 9.74], [-6.3, 5.88, 9.98], [-8.41, 0.19, 12.26], [-0.0, 2.92, 12.18], [-6.31, 2.97, 14.21], [-6.31, 0.0, 14.21], [0.0, 0.0, 16.32], [0.0, 2.97, 16.32], [-6.31, 2.97, 18.42], [-6.31, 0.0, 18.42], [0.0, 0.0, 20.52], [0.0, 2.97, 20.52], [-6.31, 2.97, 22.62], [-6.31, 0.0, 22.62], [-0.18, 5.81, 24.74], [-0.03, 3.05, 24.72], [-6.39, 3.04, 26.96], [-6.14, 5.71, 27.74], [-8.13, 0.43, 29.64], [-0.04, 2.91, 28.81], [-2.12, 2.6, 52.63], [-0.51, 4.88, 52.61], [-2.13, 5.56, 51.8], [-3.24, 3.98, 51.67], [-1.84, 0.02, 49.98], [-0.76, 1.55, 49.87], [-1.95, 2.83, 49.0], [-0.69, 4.62, 48.95], [-2.09, 2.63, 46.87], [-0.55, 4.82, 46.83], [-2.15, 5.51, 45.93], [-3.24, 3.98, 45.82], [-1.84, 0.01, 44.14], [-0.75, 1.55, 44.04], [-1.95, 2.84, 43.14], [-0.69, 4.61, 43.09], [-2.09, 2.63, 41.0], [-0.55, 4.82, 40.95], [-2.15, 5.51, 40.06], [-3.24, 3.98, 39.95], [-1.84, 0.01, 38.27], [-0.75, 1.55, 38.17], [-1.95, 2.84, 37.27], [-0.69, 4.61, 37.22], [-2.09, 2.64, 35.15], [-0.55, 4.8, 35.08], [-2.15, 5.53, 34.2], [-3.26, 4.02, 34.15], [-1.81, 5.9, 32.38], [-0.71, 1.5, 32.38], [-2.01, 2.73, 31.63], [-0.82, 4.39, 31.34], [-4.92, 4.58, 52.63], [-3.31, 0.92, 52.61], [-4.93, 1.59, 51.8], [-6.04, 0.02, 51.67], [-4.65, 2.0, 49.98], [-3.56, 3.53, 49.87], [-4.76, 4.81, 49.0], [-3.49, 0.66, 48.95], [-4.89, 4.61, 46.87], [-3.35, 0.85, 46.83], [-4.96, 1.55, 45.93], [-6.05, 0.01, 45.82], [-4.64, 1.99, 44.14], [-3.56, 3.53, 44.04], [-4.75, 4.82, 43.14], [-3.49, 0.65, 43.09], [-4.89, 4.61, 41.0], [-3.35, 0.85, 40.95], [-4.96, 1.55, 40.06], [-6.05, 0.01, 39.95], [-4.64, 1.99, 38.27], [-3.56, 3.53, 38.17], [-4.75, 4.82, 37.27], [-3.49, 0.65, 37.22], [-4.92, 4.62, 35.16], [-3.35, 0.88, 35.07], [-4.98, 1.56, 34.2], [-6.05, 0.01, 34.07], [-4.69, 2.04, 32.42], [-3.59, 3.59, 32.4], [-4.81, 4.79, 31.41], [-3.29, 1.0, 31.36], [-7.72, 0.62, 52.63], [-6.11, 2.9, 52.61], [-7.73, 3.57, 51.8], [-0.44, 2.0, 51.67], [-7.45, 3.98, 49.98], [-6.36, 5.52, 49.87], [-7.56, 0.85, 49.0], [-6.29, 2.64, 48.95], [-7.7, 0.65, 46.87], [-6.15, 2.83, 46.83], [-7.76, 3.53, 45.93], [-0.44, 1.99, 45.82], [-7.45, 3.98, 44.14], [-6.36, 5.51, 44.04], [-7.55, 0.85, 43.14], [-6.3, 2.63, 43.09], [-7.7, 0.65, 41.0], [-6.15, 2.83, 40.95], [-7.76, 3.53, 40.06], [-0.44, 1.99, 39.95], [-7.45, 3.98, 38.27], [-6.36, 5.51, 38.17], [-7.55, 0.85, 37.27], [-6.3, 2.63, 37.22], [-7.69, 0.63, 35.17], [-6.16, 2.84, 35.09], [-7.75, 3.53, 34.18], [-0.41, 1.97, 34.13], [-7.48, 3.98, 32.36], [-6.37, 5.54, 32.29], [-7.46, 0.94, 31.4], [-6.23, 2.75, 31.26]], "relaxed_positions_A": [[-4.2, 0.17, 8.14], [-4.2, 2.89, 7.85], [-2.1, 3.04, 9.74], [-2.1, 5.88, 9.98], [-4.2, 0.19, 12.26], [-4.2, 2.92, 12.18], [-2.1, 2.97, 14.21], [-2.1, 0.0, 14.21], [-4.2, 0.0, 16.32], [-4.2, 2.97, 16.32], [-2.1, 2.97, 18.42], [-2.1, 0.0, 18.42], [-4.2, 0.0, 20.52], [-4.2, 2.97, 20.52], [-2.1, 2.97, 22.62], [-2.1, 0.0, 22.62], [-4.0, 5.82, 24.73], [-4.2, 2.97, 24.68], [-2.13, 2.68, 26.64], [-2.06, 5.86, 26.77], [-4.16, 4.96, 29.62], [-4.26, 2.43, 28.88], [-8.4, 0.17, 8.14], [-8.4, 2.89, 7.85], [-6.3, 3.04, 9.74], [-6.3, 5.88, 9.98], [-8.41, 0.19, 12.26], [-0.0, 2.92, 12.18], [-6.31, 2.97, 14.21], [-6.31, 0.0, 14.21], [0.0, 0.0, 16.32], [0.0, 2.97, 16.32], [-6.31, 2.97, 18.42], [-6.31, 0.0, 18.42], [0.0, 0.0, 20.52], [0.0, 2.97, 20.52], [-6.31, 2.97, 22.62], [-6.31, 0.0, 22.62], [-0.18, 5.81, 24.7], [0.0, 2.98, 24.72], [-6.38, 3.05, 26.98], [-6.17, 5.73, 27.78], [-8.16, 0.47, 29.66], [-0.02, 2.96, 28.84], [-2.13, 2.61, 52.65], [-0.52, 4.89, 52.63], [-2.14, 5.56, 51.82], [-3.25, 3.99, 51.7], [-1.86, 0.02, 50.0], [-0.77, 1.56, 49.9], [-1.97, 2.84, 49.02], [-0.7, 4.63, 48.98], [-2.1, 2.64, 46.9], [-0.56, 4.82, 46.85], [-2.17, 5.52, 45.95], [-3.26, 3.98, 45.84], [-1.85, 0.02, 44.16], [-0.77, 1.56, 44.06], [-1.96, 2.84, 43.16], [-0.7, 4.62, 43.11], [-2.1, 2.64, 41.02], [-0.56, 4.82, 40.97], [-2.17, 5.52, 40.08], [-3.26, 3.98, 39.97], [-1.85, 0.02, 38.29], [-0.77, 1.56, 38.19], [-1.96, 2.84, 37.29], [-0.7, 4.62, 37.24], [-2.1, 2.65, 35.15], [-0.56, 4.8, 35.11], [-2.17, 5.53, 34.21], [-3.28, 4.02, 34.17], [-1.83, 5.9, 32.4], [-0.73, 1.5, 32.38], [-2.03, 2.74, 31.67], [-0.84, 4.4, 31.35], [-4.93, 4.59, 52.65], [-3.32, 0.92, 52.63], [-4.94, 1.6, 51.82], [-6.05, 0.03, 51.7], [-4.66, 2.01, 50.0], [-3.57, 3.54, 49.9], [-4.77, 4.82, 49.02], [-3.5, 0.66, 48.98], [-4.91, 4.62, 46.9], [-3.36, 0.86, 46.85], [-4.97, 1.56, 45.95], [-6.06, 0.02, 45.84], [-4.66, 2.0, 44.16], [-3.57, 3.54, 44.06], [-4.76, 4.82, 43.16], [-3.51, 0.66, 43.11], [-4.91, 4.62, 41.02], [-3.36, 0.86, 40.97], [-4.97, 1.56, 40.08], [-6.06, 0.02, 39.97], [-4.66, 2.0, 38.29], [-3.57, 3.54, 38.19], [-4.76, 4.82, 37.29], [-3.51, 0.66, 37.24], [-4.93, 4.63, 35.17], [-3.36, 0.88, 35.1], [-4.99, 1.56, 34.2], [-6.07, 0.01, 34.09], [-4.72, 2.05, 32.43], [-3.6, 3.59, 32.4], [-4.8, 4.85, 31.45], [-3.32, 0.98, 31.38], [-7.73, 0.63, 52.65], [-6.12, 2.91, 52.63], [-7.75, 3.58, 51.82], [-0.45, 2.01, 51.7], [-7.46, 3.99, 50.0], [-6.37, 5.52, 49.9], [-7.57, 0.86, 49.02], [-6.31, 2.65, 48.98], [-7.71, 0.66, 46.9], [-6.17, 2.84, 46.85], [-7.77, 3.54, 45.95], [-0.45, 2.0, 45.84], [-7.46, 3.98, 44.16], [-6.37, 5.52, 44.06], [-7.57, 0.86, 43.16], [-6.31, 2.64, 43.11], [-7.71, 0.66, 41.02], [-6.17, 2.84, 40.97], [-7.77, 3.54, 40.08], [-0.45, 2.0, 39.97], [-7.46, 3.98, 38.29], [-6.37, 5.52, 38.19], [-7.57, 0.86, 37.29], [-6.31, 2.64, 37.24], [-7.7, 0.63, 35.17], [-6.17, 2.85, 35.12], [-7.76, 3.53, 34.19], [-0.42, 1.97, 34.15], [-7.49, 3.97, 32.37], [-6.39, 5.54, 32.3], [-7.47, 0.94, 31.44], [-6.26, 2.73, 31.25]], "largest_force_eV_per_A": 0.056}, "notes_on_the_results": {"warnings": ["The joined cell has rearranged, moving an atom of Ge in GeTe by 1.2 Å, and another search could end elsewhere."]}, "run_times": ["structure search with the learned potential PET-MAD and D3 (140 atoms): 266 s on 16 vCPUs (AMD EPYC).", "r²SCAN+rVV10 potentials and edges of a bulk crystal in our DFT code, 2 runs (2 to 8 atoms): 3 to 4 s each on 16 vCPUs (AMD EPYC).", "HSE06 band edges of a bulk crystal in our DFT code, 2 runs (2 to 8 atoms): 5 s each on 16 vCPUs (AMD EPYC).", "r²SCAN+rVV10 relaxation of a slab in our DFT code, 3 runs (44 to 140 atoms): 55 to 955 s each on 16 vCPUs (AMD EPYC, Intel Xeon).", "r²SCAN+rVV10 single point of a slab in our DFT code, 3 runs (44 to 140 atoms): 50 to 430 s each on 16 vCPUs (Intel Xeon)."]}